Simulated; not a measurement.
{"formula": "RbSr2NbO5", "space_group": "Immm", "property": "Bader charges", "method": {"name": "r²SCAN, with Bader's analysis of the density", "program": "our DFT code", "known_error": "In our tests on over 100 crystals, our DFT code's and VASP's mean charges of an element differed by 0.01 e in the median, and by about 0.3 e at most, in perchlorates, where our DFT code's match a calculation with all the electrons."}, "notes": ["A Bader charge is not an oxidation state: in a salt it's usually smaller, and in an alloy it also counts how the atoms share the space.", "Our own script averages the atoms' charges, and gives any maximum of the density on a bond between two like atoms of a non-metal or metalloid to those atoms.", "The remaining notes are on the crystal's structure and ground state.", "In a wide-gap oxide of Ti, V, Nb, Ta, Mo or W, the gap in r²SCAN is typically 0 to 15% below the measured edge of absorption, by our tests."], "structure": {"cell": {"a": 4.03, "b": 6.279, "c": 11.45}, "sites": [["Rb", "2a", 0, 0, 0], ["Sr", "4j", 0.5, 0, 0.277], ["Nb", "2c", 0.5, 0.5, 0], ["O", "2d", 0.5, 0, 0.5], ["O", "8l", 0, 0.214, 0.3708]], "relaxed_in": "r²SCAN", "starting_structure": "a guess, made by putting other elements into another crystal's structure, and relaxing or resizing it with learned potentials"}, "values": {"mean_charges_e": {"Rb": 0.83, "Sr": 1.58, "Nb": 2.83, "O": -1.36}, "mean_basin_volumes_Å3": {"Rb": 24.5, "Sr": 17.2, "Nb": 8.9, "O": 15.4}}, "ground_state": {"method": "r²SCAN", "program": "our DFT code", "energy_above_hull_meV_per_atom": 6, "magnetic_order": "none"}, "run_times": {"this_property": ["Our DFT code, r²SCAN single point with Bader charges (9 atoms, 300 k-points): 7 s on 4 vCPUs (AMD EPYC)."]}}